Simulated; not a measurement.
{"series": "Local modes of Al_Ga–O_i in crystalline InGaZnO₄, with Ga and Zn ordered in rows, by charge", "what_changes": "the charge", "about": "These values are gathered from the members' own records, and the series may have further members that aren't given here. A pair of members is compared in the methods that have both. The methods disagree on it if two put it in opposite orders, each by more than any stated margin, and it's otherwise too close to tell if one is within that margin. Signs are counted likewise. A percentage is null where the mean size is within the margin. Agreement between methods doesn't show that they're right.", "quantities": [{"quantity": "the harmonic wavenumber of the highest local vibrational mode of the defect's light atoms and their neighbours, in cm⁻¹", "methods_and_checks": ["Plane-wave PAW DFT in VASP, by finite displacements, in cells of 64 to 224 sites. Each method relaxes the defect itself, on one fixed lattice. A mode counts as local only outside the host's phonon bands, so a defect with none may still vibrate faster than one whose mode lies in a gap between them. Another method's value is for the mode that is highest in r²SCAN, though it may not be that method's own highest. It's r²SCAN's value times their ratio, which may be from a smaller cell or fewer k-points. A small v is a vacancy. For modes of heavier atoms, r²SCAN passed a check against 45 measured lines in semiconductors, with none in an oxide. It found no mode for one. Its harmonic values of the rest were 2.0% off on average and 9% at worst, and its changes between defects in one host were 8% off, with the right sign in 269 of the 270 that were over 3%. HSE06 was about 2% off, and PBEsol and RPBE 3 to 4% too low."], "members": [{"member": "-2", "note": "In r²SCAN it lies 19% above the host's phonon bands. The light atom with the largest share is Al (21%), which is nearest to O at 1.75 Å and O at 1.80 Å. Its form may be metastable in r²SCAN.", "r²SCAN": 827.0, "HSE06": 826.0, "PBEsol": 795.0, "RPBE": 811.0}, {"member": "0", "note": "In r²SCAN it lies 42% above the host's phonon bands. The light atom with the largest share is O (46%), which is nearest to O at 1.45 Å and Al at 1.82 Å.", "r²SCAN": 989.0, "HSE06": 1078.0, "PBEsol": 970.0, "RPBE": 954.0}, {"member": "+1", "note": "In r²SCAN it lies 56% above the host's phonon bands. The light atom with the largest share is O (49%), which is nearest to O at 1.34 Å and In at 2.23 Å. A small gap between its levels may soften it.", "r²SCAN": 1088.0, "HSE06": 1318.0}, {"member": "+2", "note": "In r²SCAN it lies 29% above the host's phonon bands. The light atom with the largest share is O (59%), which is nearest to O at 1.44 Å and O at 1.48 Å.", "r²SCAN": 898.0, "HSE06": 1012.0, "PBEsol": 869.0, "RPBE": 850.0}], "agreement": {"margin": 10.0, "all methods": {"on_each_member's_sign": {"agree": 4, "disagree": 0}, "on_each_pair's_order": {"agree": 6, "disagree": 0}}, "HSE06 against r²SCAN": {"on_each_member's_sign": {"agree": 4, "disagree": 0}, "on_each_pair's_order": {"agree": 6, "disagree": 0}, "mean_difference": 108.0, "mean_absolute_difference_as_percent_of_the_mean_size": 11.4, "mean_absolute_difference_in_changes_between_members_as_percent_of_their_mean_size": 82.2}, "PBEsol against r²SCAN": {"on_each_member's_sign": {"agree": 3, "disagree": 0}, "on_each_pair's_order": {"agree": 3, "disagree": 0}, "mean_difference": -26.7, "mean_absolute_difference_as_percent_of_the_mean_size": 2.9, "mean_absolute_difference_in_changes_between_members_as_percent_of_their_mean_size": 8.0}, "RPBE against r²SCAN": {"on_each_member's_sign": {"agree": 3, "disagree": 0}, "on_each_pair's_order": {"agree": 3, "disagree": 0}, "mean_difference": -33.0, "mean_absolute_difference_as_percent_of_the_mean_size": 3.6, "mean_absolute_difference_in_changes_between_members_as_percent_of_their_mean_size": 19.8}}}]}